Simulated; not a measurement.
{"formula": "SnP2", "space_group": "Pa-3", "property": "orbital make-up of the electronic states", "method": {"name": "r²SCAN, with Löwdin's projections of the states", "program": "our DFT code", "known_error": "In our tests on 61 crystals, our DFT code and VASP agreed within 0.05 eV on a centre and 1 point on a share nine times in ten, but another choice of orbitals often changes a share by 10 to 60% of itself, and typically moves a centre by 0.1 eV, or by 0.3 for an early metal's d and 0.7 for a metal's p."}, "notes": ["Our DFT code projects the states on free atoms' orbitals, made orthogonal by Löwdin's method, and our own script averages over energy, so counts and shares are approximate.", "A shell's centre is the mean energy of the middle 80% of its filled states, over all its element's atoms, and its marks are the means around their 10% and 90% points. Its count includes its share of the bonds, so a formally empty shell has one too.", "Energies are from the Fermi level, and states are counted down to −17 eV. A shell may have gaps between its marks, so its centre is a mean and needn't be a level. Weight in a distant band can pull a mark far out, and the centre too.", "Densities of states are of both spins, and are converged to about 5%, except beside narrow peaks and in dips. Those at the Fermi level are averaged over about 0.1 eV, so beside a steep edge they take in its tail.", "The rest of the states lies in shells that aren't named, such as most elements' outer s, or in no orbital, as between the atoms.", "These states are calculated without spin–orbit coupling, which would split Sn 5p."], "values": {"filled_shells": {"Sn 5s": {"electrons_per_atom": 1.3, "centre_eV": -8.18, "lower_mark_eV": -12.0, "upper_mark_eV": -3.3}, "Sn 5p": {"electrons_per_atom": 2.2, "centre_eV": null, "lower_mark_eV": null, "upper_mark_eV": -2.0}, "P 3p": {"electrons_per_atom": 3.6, "centre_eV": -3.85, "lower_mark_eV": -8.7, "upper_mark_eV": -1.1}}, "states_at_the_fermi_level_per_eV_per_atom": 0.19, "mean_states_per_eV_per_atom_in_ranges_from_the_fermi_level": {"−1.5 to 0 eV": 0.28, "−0.3 to 0 eV": 0.17, "0 to 0.3 eV": 0.18, "0 to 1.5 eV": 0.28}, "shares_at_the_fermi_level_percent": {"P 3p": 67, "Sn 5s": 20, "Sn 5p": 5, "the rest": 8}, "states_at_the_fermi_level_per_eV_per_atom_of_its_element": {"Sn 5s": 0.11, "Sn 5p": 0.029, "P 3p": 0.19}}, "structure": {"cell": {"a": 6.322}, "sites": [["Sn", "4a", 0, 0, 0], ["P", "8c", 0.4023, 0.4023, 0.4023]], "relaxed_in": "r²SCAN", "starting_structure": "a guess, made by putting other elements into another crystal's structure, and relaxing or resizing it with learned potentials"}, "ground_state": {"method": "r²SCAN", "program": "our DFT code", "energy_above_hull_meV_per_atom": 4, "magnetic_order": "none"}, "notes_on_the_results": {"notes": ["Part of Sn 5p lies far down, among the s bands, which pull its lower mark down to −12.0 eV, and can pull its centre too, which comes out at −5.26 eV, so neither is given as a value.", "Within 1.5 eV of the Fermi level the density of states, per eV and atom and averaged over about 0.1 eV, is highest (0.42) at the lower end of that range. Within 1.5 eV of the Fermi level it is lowest (0.17) at −0.20 eV."]}, "run_times": {"this_property": ["Our DFT code, r²SCAN single point with density of states (12 atoms, 6×6×6 k-mesh, 11×11×11 k-mesh for the density of states): 10 s on 16 vCPUs (AMD EPYC)."]}}